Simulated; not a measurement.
{"series": "Wet etching by OH⁻, with 3 further water molecules: Si–NHSiH₃, with NH₂ or CH₃ on the centre", "what_changes": "the number of CH₃ groups on the centre", "about": "These values are gathered from the members' own records, and the series may have further members that aren't given here. A pair of members is compared in the methods that have both. The methods disagree on it if two put it in opposite orders, each by more than any stated margin, and it's otherwise too close to tell if one is within that margin. Signs are counted likewise. A percentage is null where the mean size is within the margin. Agreement between methods doesn't show that they're right.", "quantities": [{"quantity": "the free-energy barrier at 25 °C, in kJ/mol, as the largest rise from the separate reactants, their complex or an intermediate", "methods_and_checks": ["Each cluster is a free molecule, whose name gives the bond that breaks after a dash, or as atoms 1 and 2 of its SMILES, and one step's rate isn't a film's etch rate. The functionals' values are def2-TZVPD single points by PySCF 2.15.1, in SMD water unless another continuum is named, on B3LYP-D4's structures, which a learned potential proposed, and with B3LYP-D4's vibrations. Any CCSD(T) is Psi4 1.11's DLPNO, with MP2's correction to the basis limit and ωB97M-V's solvation. The separate reactants are the cluster alone, and the etchant with its waters, each at 1 mol/L but for water, which is pure. Every method's barrier is along the path whose top is the lowest found by ωB97M-V, though it may start from a minimum beside that path, and every method's highest free energy is on that same path, which needn't be the lowest by the other methods. These calculations missed their check against measurements. ωB97M-V's barriers are 13 kJ/mol (17%) off on average for molecules in water, and order 49 of 53 clearly different pairs rightly, but its differences are about as far off as the measured ones are large. Against films' etch rates it's 27 kJ/mol (30%) off for Si, Ge and their compounds, and 44 (54%) too low for metals' oxides. It orders only 24 of 35 clear pairs of films rightly, and wrongly makes nitride faster than silica in dilute HF, and Ge slower than Si in H₂O₂.", "Water's own path also runs in such a bath, so a barrier above water's doesn't mean that this etchant slows the step."], "members": [{"member": "Si(NH₂)₃–NHSiH₃", "note": "Associative.", "ωB97M-V": 66.9, "PBE0-D3(BJ)": 67.7, "r²SCAN-D4": 61.2, "LC-ωPBE-D3(BJ)": 69.7, "CCSD(T)": 69.2, "ωB97M-V in C-PCM": 77.7}, {"member": "Si(CH₃)(NH₂)₂–NHSiH₃", "note": "Associative.", "ωB97M-V": 73.7, "PBE0-D3(BJ)": 71.2, "r²SCAN-D4": 63.6, "LC-ωPBE-D3(BJ)": 75.1, "ωB97M-V in C-PCM": 86.6}, {"member": "Si(CH₃)₂(NH₂)–NHSiH₃", "note": "Associative.", "ωB97M-V": 85.1, "PBE0-D3(BJ)": 84.2, "r²SCAN-D4": 74.4, "LC-ωPBE-D3(BJ)": 90.2, "ωB97M-V in C-PCM": 92.1}, {"member": "Si(CH₃)₃–NHSiH₃", "note": "Associative.", "ωB97M-V": 92.5, "PBE0-D3(BJ)": 96.9, "r²SCAN-D4": 86.1, "LC-ωPBE-D3(BJ)": 101.3, "ωB97M-V in C-PCM": 95.0}], "agreement": {"margin": 4.0, "all methods": {"on_each_member's_sign": {"agree": 4, "disagree": 0}, "on_each_pair's_order": {"agree": 4, "disagree": 0, "too_close_to_tell": 2}}, "PBE0-D3(BJ) against ωB97M-V": {"on_each_member's_sign": {"agree": 4, "disagree": 0}, "on_each_pair's_order": {"agree": 5, "disagree": 0, "too_close_to_tell": 1}, "mean_difference": 0.45, "mean_absolute_difference_as_percent_of_the_mean_size": 2.7, "mean_absolute_difference_in_changes_between_members_as_percent_of_their_mean_size": 25.4}, "r²SCAN-D4 against ωB97M-V": {"on_each_member's_sign": {"agree": 4, "disagree": 0}, "on_each_pair's_order": {"agree": 5, "disagree": 0, "too_close_to_tell": 1}, "mean_difference": -8.22, "mean_absolute_difference_as_percent_of_the_mean_size": 10.3, "mean_absolute_difference_in_changes_between_members_as_percent_of_their_mean_size": 21.2}, "LC-ωPBE-D3(BJ) against ωB97M-V": {"on_each_member's_sign": {"agree": 4, "disagree": 0}, "on_each_pair's_order": {"agree": 6, "disagree": 0}, "mean_difference": 4.52, "mean_absolute_difference_as_percent_of_the_mean_size": 5.7, "mean_absolute_difference_in_changes_between_members_as_percent_of_their_mean_size": 27.8}, "ωB97M-V in C-PCM against ωB97M-V": {"on_each_member's_sign": {"agree": 4, "disagree": 0}, "on_each_pair's_order": {"agree": 5, "disagree": 0, "too_close_to_tell": 1}, "mean_difference": 8.3, "mean_absolute_difference_as_percent_of_the_mean_size": 10.4, "mean_absolute_difference_in_changes_between_members_as_percent_of_their_mean_size": 39.7}}}, {"quantity": "the path's highest free energy above the separate reactants at 25 °C, in kJ/mol", "methods_and_checks": ["Each cluster is a free molecule, whose name gives the bond that breaks after a dash, or as atoms 1 and 2 of its SMILES, and one step's rate isn't a film's etch rate. The functionals' values are def2-TZVPD single points by PySCF 2.15.1, in SMD water unless another continuum is named, on B3LYP-D4's structures, which a learned potential proposed, and with B3LYP-D4's vibrations. Any CCSD(T) is Psi4 1.11's DLPNO, with MP2's correction to the basis limit and ωB97M-V's solvation. The separate reactants are the cluster alone, and the etchant with its waters, each at 1 mol/L but for water, which is pure. Every method's barrier is along the path whose top is the lowest found by ωB97M-V, though it may start from a minimum beside that path, and every method's highest free energy is on that same path, which needn't be the lowest by the other methods. These calculations missed their check against measurements. ωB97M-V's barriers are 13 kJ/mol (17%) off on average for molecules in water, and order 49 of 53 clearly different pairs rightly, but its differences are about as far off as the measured ones are large. Against films' etch rates it's 27 kJ/mol (30%) off for Si, Ge and their compounds, and 44 (54%) too low for metals' oxides. It orders only 24 of 35 clear pairs of films rightly, and wrongly makes nitride faster than silica in dilute HF, and Ge slower than Si in H₂O₂.", "Water's own path also runs in such a bath, so a barrier above water's doesn't mean that this etchant slows the step."], "members": [{"member": "Si(NH₂)₃–NHSiH₃", "ωB97M-V": 66.9, "PBE0-D3(BJ)": 67.7, "r²SCAN-D4": 61.2, "LC-ωPBE-D3(BJ)": 69.7, "CCSD(T)": 69.2, "ωB97M-V in C-PCM": 77.7}, {"member": "Si(CH₃)(NH₂)₂–NHSiH₃", "ωB97M-V": 73.7, "PBE0-D3(BJ)": 71.2, "r²SCAN-D4": 63.6, "LC-ωPBE-D3(BJ)": 75.1, "ωB97M-V in C-PCM": 86.6}, {"member": "Si(CH₃)₂(NH₂)–NHSiH₃", "ωB97M-V": 85.1, "PBE0-D3(BJ)": 84.2, "r²SCAN-D4": 74.4, "LC-ωPBE-D3(BJ)": 90.2, "ωB97M-V in C-PCM": 92.1}, {"member": "Si(CH₃)₃–NHSiH₃", "ωB97M-V": 92.5, "PBE0-D3(BJ)": 96.9, "r²SCAN-D4": 86.1, "LC-ωPBE-D3(BJ)": 101.3, "ωB97M-V in C-PCM": 95.0}], "agreement": {"margin": 4.0, "all methods": {"on_each_member's_sign": {"agree": 4, "disagree": 0}, "on_each_pair's_order": {"agree": 4, "disagree": 0, "too_close_to_tell": 2}}, "PBE0-D3(BJ) against ωB97M-V": {"on_each_member's_sign": {"agree": 4, "disagree": 0}, "on_each_pair's_order": {"agree": 5, "disagree": 0, "too_close_to_tell": 1}, "mean_difference": 0.45, "mean_absolute_difference_as_percent_of_the_mean_size": 2.7, "mean_absolute_difference_in_changes_between_members_as_percent_of_their_mean_size": 25.4}, "r²SCAN-D4 against ωB97M-V": {"on_each_member's_sign": {"agree": 4, "disagree": 0}, "on_each_pair's_order": {"agree": 5, "disagree": 0, "too_close_to_tell": 1}, "mean_difference": -8.22, "mean_absolute_difference_as_percent_of_the_mean_size": 10.3, "mean_absolute_difference_in_changes_between_members_as_percent_of_their_mean_size": 21.2}, "LC-ωPBE-D3(BJ) against ωB97M-V": {"on_each_member's_sign": {"agree": 4, "disagree": 0}, "on_each_pair's_order": {"agree": 6, "disagree": 0}, "mean_difference": 4.52, "mean_absolute_difference_as_percent_of_the_mean_size": 5.7, "mean_absolute_difference_in_changes_between_members_as_percent_of_their_mean_size": 27.8}, "ωB97M-V in C-PCM against ωB97M-V": {"on_each_member's_sign": {"agree": 4, "disagree": 0}, "on_each_pair's_order": {"agree": 5, "disagree": 0, "too_close_to_tell": 1}, "mean_difference": 8.3, "mean_absolute_difference_as_percent_of_the_mean_size": 10.4, "mean_absolute_difference_in_changes_between_members_as_percent_of_their_mean_size": 39.7}}}]}